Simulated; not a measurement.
{"formula": "Zr6Ru5Al7", "space_group": "P6_3/mcm", "property": "Bader charges", "method": {"name": "r²SCAN, with Bader's analysis of the density", "program": "our DFT code", "known_error": "In our tests on over 100 crystals, our DFT code's and VASP's mean charges of an element differed by 0.01 e in the median, and by about 0.3 e at most, in perchlorates, where our DFT code's match a calculation with all the electrons."}, "notes": ["Sites are numbered by element in the order of the structure's list, and are given only where an element's atoms differ by 0.05 e or more.", "A Bader charge is not an oxidation state: in a salt it's usually smaller, and in an alloy it also counts how the atoms share the space.", "Our own script averages the atoms' charges, and gives any maximum of the density on a bond between two like atoms of a non-metal or metalloid to those atoms.", "Electrons between the atoms, as in an electride, count as an atom's unless the density has a maximum there."], "structure": {"cell": {"a": 9.171, "c": 8.275}, "sites": [["Zr", "12k", 0.3245, 0, 0.0519], ["Ru", "4d", "1/3", "2/3", 0], ["Ru", "6g", 0.8263, 0, 0.25], ["Al", "2b", 0, 0, 0], ["Al", "12j", 0.1677, 0.6709, 0.25]], "relaxed_in": "r²SCAN", "starting_structure": "a guess, made by putting other elements into another crystal's structure, and relaxing or resizing it with learned potentials"}, "values": {"mean_charges_e": {"Zr": 1.38, "Ru": -3.34, "Al": 1.2}, "charges_of_unlike_sites_e": {"Ru1": -4.02, "Ru2": -2.88, "Al1": 1.33, "Al2": 1.17}, "mean_basin_volumes_Å3": {"Zr": 15.0, "Ru": 28.9, "Al": 9.5}}, "ground_state": {"method": "r²SCAN", "program": "our DFT code", "energy_above_hull_meV_per_atom": 0, "magnetic_order": "none"}, "run_times": {"this_property": ["Our DFT code, r²SCAN single point with Bader charges (36 atoms, 6×6×6 k-mesh): 73 s on 16 vCPUs (Intel Xeon)."]}}